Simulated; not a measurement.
{"series": "On chlorinated monoclinic HfO₂(-111), with 9.2 Cl per nm², one Hf atom takes one N₂H₄ after another", "what_changes": "their number", "about": "These values are gathered from the members' own records, and the series may have further members that aren't given here. A pair of members is compared in the methods that have both. The methods disagree on it if two put it in opposite orders, each by more than any stated margin, and it's otherwise too close to tell if one is within that margin. Signs are counted likewise. A percentage is null where the mean size is within the margin. Agreement between methods doesn't show that they're right.", "quantities": [{"quantity": "the energy to take up the last ligand, in eV", "methods_and_checks": ["A model of a step in thermal atomic layer etching. Materials and reagents are varied systematically, so this pair needn't be a known or workable etch. Each value is the energy of its equation's right side less the left, so a large positive one is a very unfavourable step. What isn't in square brackets is a gas. Each gas is the one written molecule, though some would condense or form dimers, as those of Al and Ga do strongly. Plane-wave PAW DFT, with no zero-point terms. Learned potentials proposed the structures, r²SCAN+rVV10 converged them, and any other method is a single point on those. RPBE has no dispersion term, so can put a state that dispersion binds, as it does a large adsorbed molecule, far too high. This sort of step hasn't been checked against measurements on surfaces. With two or more ligands on the atom, one search alone can miss a far lower form. "], "members": [{"member": "1", "note": "[surface] + N₂H₄ → [Hf with 1 N₂H₄]. It starts from a rebuilt surface, 0.76 eV below the prepared one in r²SCAN+rVV10, in which the Hf atom has already come out onto the surface, 3.2 Å from its site, and has 5 Cl and 1 O as neighbours. Some O and Cl have also changed sites. With 1 N₂H₄, 1 of the surface's own O has changed site. That state's energy includes this, on which the methods can differ much. With 1 N₂H₄, the Hf atom has moved 4.6 Å from its place in the rebuilt surface, and is already partly removed. Its own record lists a doubt.", "r²SCAN+rVV10": -1.18, "HSE06-D3(BJ)": -1.07, "rev-vdW-DF2": -1.12, "RPBE": -0.92, "ωB97M-V": -1.02}, {"member": "2", "note": "[Hf with 1 N₂H₄] + N₂H₄ → [Hf with 2 N₂H₄]. It starts from a rebuilt surface, 0.76 eV below the prepared one in r²SCAN+rVV10, in which the Hf atom has already come out onto the surface, 3.2 Å from its site, and has 5 Cl and 1 O as neighbours. Some O and Cl have also changed sites. With 1 N₂H₄, 1 of the surface's own O has changed site. That state's energy includes this, on which the methods can differ much. With 1 N₂H₄, the Hf atom has moved 4.6 Å from its place in the rebuilt surface, and is already partly removed. With 2 N₂H₄, 1 of the surface's own O has changed site. That state's energy includes this, on which the methods can differ much. With 2 N₂H₄, the Hf atom has moved 5.1 Å from its place in the rebuilt surface, and is already partly removed. Its own record lists a doubt.", "r²SCAN+rVV10": -1.29, "HSE06-D3(BJ)": -1.22, "rev-vdW-DF2": -1.2, "RPBE": -0.71, "ωB97M-V": -1.26}], "agreement": {"margin": 0.03, "all methods but RPBE": {"on_each_member's_sign": {"agree": 2, "disagree": 0}, "on_each_pair's_order": {"agree": 1, "disagree": 0}}, "all methods": {"on_each_member's_sign": {"agree": 2, "disagree": 0}, "on_each_pair's_order": {"agree": 0, "disagree": 1}}, "HSE06-D3(BJ) against r²SCAN+rVV10": {"on_each_member's_sign": {"agree": 2, "disagree": 0}, "on_each_pair's_order": {"agree": 1, "disagree": 0}, "mean_difference": 0.09, "mean_absolute_difference_as_percent_of_the_mean_size": 7.3, "mean_absolute_difference_in_changes_between_members_as_percent_of_their_mean_size": 36.4}, "rev-vdW-DF2 against r²SCAN+rVV10": {"on_each_member's_sign": {"agree": 2, "disagree": 0}, "on_each_pair's_order": {"agree": 1, "disagree": 0}, "mean_difference": 0.075, "mean_absolute_difference_as_percent_of_the_mean_size": 6.1, "mean_absolute_difference_in_changes_between_members_as_percent_of_their_mean_size": 27.3}, "ωB97M-V against r²SCAN+rVV10": {"on_each_member's_sign": {"agree": 2, "disagree": 0}, "on_each_pair's_order": {"agree": 1, "disagree": 0}, "mean_difference": 0.095, "mean_absolute_difference_as_percent_of_the_mean_size": 7.7, "mean_absolute_difference_in_changes_between_members_as_percent_of_their_mean_size": 118.2}, "RPBE against r²SCAN+rVV10": {"on_each_member's_sign": {"agree": 2, "disagree": 0}, "on_each_pair's_order": {"agree": 0, "disagree": 1}, "mean_difference": 0.42, "mean_absolute_difference_as_percent_of_the_mean_size": 34.0, "mean_absolute_difference_in_changes_between_members_as_percent_of_their_mean_size": 290.9}}}, {"quantity": "the energy for the atom to leave with its ligands, in eV", "methods_and_checks": ["A model of a step in thermal atomic layer etching. Materials and reagents are varied systematically, so this pair needn't be a known or workable etch. Each value is the energy of its equation's right side less the left, so a large positive one is a very unfavourable step. What isn't in square brackets is a gas. Each gas is the one written molecule, though some would condense or form dimers, as those of Al and Ga do strongly. Plane-wave PAW DFT, with no zero-point terms. Learned potentials proposed the structures, r²SCAN+rVV10 converged them, and any other method is a single point on those. RPBE has no dispersion term, so can put a state that dispersion binds, as it does a large adsorbed molecule, far too high. This sort of step hasn't been checked against measurements on surfaces. With two or more ligands on the atom, one search alone can miss a far lower form. "], "members": [{"member": "1", "note": "[Hf with 1 N₂H₄] → [vacancy] + HfCl₄(N₂H₄). It starts from a rebuilt surface, 0.76 eV below the prepared one in r²SCAN+rVV10, in which the Hf atom has already come out onto the surface, 3.2 Å from its site, and has 5 Cl and 1 O as neighbours. Some O and Cl have also changed sites. With 1 N₂H₄, 1 of the surface's own O has changed site. That state's energy includes this, on which the methods can differ much. With 1 N₂H₄, the Hf atom has moved 4.6 Å from its place in the rebuilt surface, and is already partly removed. Around the vacancy, 1 of the surface's own O has changed site. That state's energy includes this, on which the methods can differ much. Its own record lists a doubt.", "r²SCAN+rVV10": 2.31, "HSE06-D3(BJ)": 2.53, "rev-vdW-DF2": 1.97, "ωB97M-V": 2.41}, {"member": "2", "note": "[Hf with 2 N₂H₄] → [vacancy] + HfCl₄(N₂H₄)₂. It starts from a rebuilt surface, 0.76 eV below the prepared one in r²SCAN+rVV10, in which the Hf atom has already come out onto the surface, 3.2 Å from its site, and has 5 Cl and 1 O as neighbours. Some O and Cl have also changed sites. With 2 N₂H₄, 1 of the surface's own O has changed site. That state's energy includes this, on which the methods can differ much. With 2 N₂H₄, the Hf atom has moved 5.1 Å from its place in the rebuilt surface, and is already partly removed. Around the vacancy, 1 of the surface's own O has changed site. That state's energy includes this, on which the methods can differ much. Its own record lists a doubt.", "r²SCAN+rVV10": 2.42, "HSE06-D3(BJ)": 2.64, "rev-vdW-DF2": 2.12, "ωB97M-V": 2.49}]}, {"quantity": "the energy of the whole removal from this site, in eV", "methods_and_checks": ["A model of a step in thermal atomic layer etching. Materials and reagents are varied systematically, so this pair needn't be a known or workable etch. Each value is the energy of its equation's right side less the left, so a large positive one is a very unfavourable step. What isn't in square brackets is a gas. Each gas is the one written molecule, though some would condense or form dimers, as those of Al and Ga do strongly. Plane-wave PAW DFT, with no zero-point terms. Learned potentials proposed the structures, r²SCAN+rVV10 converged them, and any other method is a single point on those. RPBE has no dispersion term, so can put a state that dispersion binds, as it does a large adsorbed molecule, far too high. This sort of step hasn't been checked against measurements on surfaces. With two or more ligands on the atom, one search alone can miss a far lower form. "], "members": [{"member": "1", "note": "[surface] + N₂H₄ → [vacancy] + HfCl₄(N₂H₄). It starts from a rebuilt surface, 0.76 eV below the prepared one in r²SCAN+rVV10, in which the Hf atom has already come out onto the surface, 3.2 Å from its site, and has 5 Cl and 1 O as neighbours. Some O and Cl have also changed sites. Around the vacancy, 1 of the surface's own O has changed site. That state's energy includes this, on which the methods can differ much. Its own record lists a doubt.", "r²SCAN+rVV10": 1.12, "HSE06-D3(BJ)": 1.46, "rev-vdW-DF2": 0.85, "RPBE": -0.6, "ωB97M-V": 1.39}, {"member": "2", "note": "[surface] + 2 N₂H₄ → [vacancy] + HfCl₄(N₂H₄)₂. It starts from a rebuilt surface, 0.76 eV below the prepared one in r²SCAN+rVV10, in which the Hf atom has already come out onto the surface, 3.2 Å from its site, and has 5 Cl and 1 O as neighbours. Some O and Cl have also changed sites. Around the vacancy, 1 of the surface's own O has changed site. That state's energy includes this, on which the methods can differ much. Its own record lists a doubt.", "r²SCAN+rVV10": -0.05, "HSE06-D3(BJ)": 0.35, "rev-vdW-DF2": -0.2, "RPBE": -1.18, "ωB97M-V": 0.21}], "agreement": {"margin": 0.03, "all methods but RPBE": {"on_each_member's_sign": {"agree": 1, "disagree": 1}, "on_each_pair's_order": {"agree": 1, "disagree": 0}}, "all methods": {"on_each_member's_sign": {"agree": 0, "disagree": 2}, "on_each_pair's_order": {"agree": 1, "disagree": 0}}, "HSE06-D3(BJ) against r²SCAN+rVV10": {"on_each_member's_sign": {"agree": 1, "disagree": 1}, "on_each_pair's_order": {"agree": 1, "disagree": 0}, "mean_difference": 0.37, "mean_absolute_difference_as_percent_of_the_mean_size": 63.2, "mean_absolute_difference_in_changes_between_members_as_percent_of_their_mean_size": 5.1}, "rev-vdW-DF2 against r²SCAN+rVV10": {"on_each_member's_sign": {"agree": 2, "disagree": 0}, "on_each_pair's_order": {"agree": 1, "disagree": 0}, "mean_difference": -0.21, "mean_absolute_difference_as_percent_of_the_mean_size": 35.9, "mean_absolute_difference_in_changes_between_members_as_percent_of_their_mean_size": 10.3}, "ωB97M-V against r²SCAN+rVV10": {"on_each_member's_sign": {"agree": 1, "disagree": 1}, "on_each_pair's_order": {"agree": 1, "disagree": 0}, "mean_difference": 0.265, "mean_absolute_difference_as_percent_of_the_mean_size": 45.3, "mean_absolute_difference_in_changes_between_members_as_percent_of_their_mean_size": 0.9}, "RPBE against r²SCAN+rVV10": {"on_each_member's_sign": {"agree": 1, "disagree": 1}, "on_each_pair's_order": {"agree": 1, "disagree": 0}, "mean_difference": -1.43, "mean_absolute_difference_as_percent_of_the_mean_size": 243.6, "mean_absolute_difference_in_changes_between_members_as_percent_of_their_mean_size": 50.4}}}]}